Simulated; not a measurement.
{"film": "amorphous In–Zn oxide (In:Zn = 5:1)", "defect": "one H in an oxygen vacancy", "series": "Single H atoms in oxygen vacancies in amorphous In–Zn oxide (In:Zn = 5:1), from site to site", "method": "Plane-wave PAW DFT in our DFT code, at the one k-point (¼, ¼, ¼) and at the film's own fixed lattice. r²SCAN found the structures, with the middle of a smooth cutoff at 330 eV in the searches and then at 540 eV. HSE06, DD-PBE0 and HISS are single points at those structures, at 510 eV. DD-PBE0 has 1/ε∞ = 0.244 of exact exchange, by the film's calculated ε∞, and HISS is a double range-separated hybrid. An even number of electrons was relaxed without spin, and then tested for a lower magnetic state in r²SCAN, but in the hybrids only at saddles with a narrow gap. \"HSE06, relaxed\" is no single point, but has each structure converged again in HSE06. At each charge DFT relaxed starting structures about the site, and for a full shell that stayed there a learned potential proposed more. The lowest form at the site was taken, which needn't be the lowest in the cell. Where hops were searched, it then settled, step by step, into any lower minimum that it reaches with its electrons kept, either over less than 0.2 eV or, if that minimum is no hop away, by a way no higher than its lowest hop. Values are for the settled form unless they say otherwise. Only forms with the H on metal were searched, and a hydroxyl beside trapped electrons may lie lower. Further electrons count as the defect's if a metal within 4.2 Å of the H has a good share of them, so their trap may be a new bond beside it. Some starts at −1 moved metals or an O by 1 to 3 Å to make room for one, and how fast such a form arises is unknown. The learned potential followed up only the first round of those starts, and only where that gave a new or lower form. A hop moves an O or H by over 1.5 Å to another site, or changes what an H is bonded to. It keeps any trapped electrons at every minimum and saddle on its way, and in r²SCAN has a barrier back of at least 0.15 eV. Its barrier is r²SCAN's highest saddle over the start, with no zero-point energy or correction for images. Where it has several, those within 0.1 eV of that one were tested too, and some lower ones, as where its prefactor is large. Its rate adds the waiting time over any of them that lengthens the wait by a quarter or more in some method. An untested one may still be the slowest. A rate is along that one way, and counts no time in any minimum but the start. A hop's end may fall further. A single hop may be undone, so these aren't the activation energies of diffusion. Climbing-image nudged elastic bands (NEBs) ran towards the likeliest neighbouring minima. A saddle was sought at each hump, and any that converged was relaxed down both sides, until saddles, or NEBs with no hump, joined the two ends, or a few rounds had run. The lowest hops found are given, with each sort of end in turn. Rates are from harmonic transition-state theory with quantum modes and no thermal expansion, times Skodje and Truhlar's tunnelling factor for a parabolic barrier. A prefactor is one saddle's rate divided by exp(−barrier/kT), so it includes the zero-point energy, which the barrier leaves out. Every method's rate has r²SCAN's prefactor, in which any other mode within 15 cm⁻¹ of zero counts as 15. The modes are the whole cell's, at the lower cutoff. Structures and charges are r²SCAN's. In, Ga and Zn count as bonded to O within 2.65, 2.35 and 2.5 Å, and to H within 2.45, 2.2 and 2.25. A bond to O is broken or made if it passes that by 0.15 Å on both sides. Coordinates are in Å from the O, the vacant site, the H or the middle of two H.", "film's_making": "The film is modelled by 7 cubic, periodic and stoichiometric cells of 174 atoms, with no surface and no hydrogen of their own. A learned potential cooled each from a melt, at 30 K/ps from 1,900 to 700 K, at no pressure. Most compositions were cooled more slowly, but those like this one then tend to crystallise. 1 more of this film's cells was dropped for beginning to crystallise. r²SCAN relaxed the cells to zero pressure, though a cube keeps a shear stress of about 1 GPa, and aged them: it put a vacancy (neutral, and +2) or a proton at each O, or a hydride beside each metal atom, relaxed, undid that and relaxed again, and kept any form that was over 0.04 eV lower with no O–O or metal–metal bond. A wider search can still find lower ones. A sputtered or ALD film isn't made so, and its structure may differ.", "known_errors": "At 34 sites r²SCAN's search was repeated with twice the effort and another seed. Of their 50 lowest barriers, 37 stayed within 0.05 eV. The rest moved by a median of 24%, and three several-fold, mostly as the defect began in another form. At the full cutoff and with opposite finite differences, 12 hops' r²SCAN prefactors moved by 0.08 of a decade (root mean square; 20%), but the harmonic approximation itself wasn't tested. Converged again in cells eight times as large, in r²SCAN at the lower cutoff, 61 barriers moved by 0.10 eV (root mean square; 12% of their mean), and most where the defect rearranges the film widely. Nine more had saddles whose filled level lay over r²SCAN's conduction edge or within 0.3 eV of it, and at least four of those ionised. Even with their electrons kept at the defect, the nine fell by 25% on average (17% in HSE06 at those structures), and two by over 75%. At the same structures, 31 r²SCAN barriers differed in VASP by 0.05 eV (root mean square; 6%). Against the RPA at the same structures, 36 barriers of defects with H were on average 12% lower in r²SCAN, and 7 to 8% in HSE06 and DD-PBE0, while HISS's scattered by 12%. For 24 of bare vacancies, the root mean square difference was 5% in HSE06 and DD-PBE0, 10% in r²SCAN and 14% in HISS.", "lab_check": "We found no measured barrier or rate that is known to be this defect's, so these values are unchecked. Models of films' anneals and transistors' drift that were built on like calculations have missed their tests against measurements.", "cell": {"atoms": "In60 Zn12 O102", "side_Å": 13.31, "film's_density_g/cm³": 6.63}, "site": "cell 2, site 81 (In3), an O that was chosen at random, apart from its cell's others", "charges": [{"charge": "+1", "start": {"vacant_O_site_in_the_perfect_film,_which_isn't_the_chosen_one": {"its_metals_(and_how_many_O_each_has)": "In at 2.17 Å (6 O), In at 2.17 Å (5 O), In at 2.26 Å (6 O), In at 2.29 Å (6 O)", "Bader_charge_e": -1.29, "electron's_potential_energy_over_the_mean_at_O_eV": 0.08}, "hydrogen_is": "H on metal", "hydrogen": [{"nearest_O_Å": 2.387, "its_metals": "In at 1.89 Å (5 O), In at 1.98 Å (5 O), In at 2.00 Å (5 O)", "Bader_charge_e": -0.48}]}, "search": "36 relaxations at neighbouring places, 24 NEBs and 27 saddles", "ionising": "It can give electrons to the conduction band, as it becomes a hydroxyl. In r²SCAN the lowest such way found has its top 0.99 eV over the start. That is only an upper bound, and has no rate, since the band lies well over its true edge at this k-point. That way is lower than any hop that was found at this charge, so in r²SCAN it would probably ionise first.", "hops": [{"hop": "from H on metal to a hydroxyl", "saddles_on_the_way": 4, "H_moves_Å": [2.74], "film's_change": {"furthest_move": "O by 1.20 Å", "move_over_0.5_Å": "6 O and 1 In", "bonds_broken": "5 In–O", "bonds_made": "3 In–O"}, "saddle": {"its_unstable_mode_moves_most": "H", "hydrogen": [{"nearest_O_Å": 1.45, "next_O_Å": 2.56, "between_those_O_Å": 2.96, "nearest_O's_metals": "In at 2.09 Å (5 O), In at 2.11 Å (6 O), In at 2.24 Å (5 O)", "its_metals": "In at 2.06 Å (5 O), In at 2.12 Å (4 O)", "Bader_charge_e": -0.05}], "atoms_within_3.5_Å_of_the_moving_H_xyz": "H 0.00 0.00 0.00; O -1.32 0.06 0.59; In 0.35 0.94 1.80; In 1.77 0.21 -1.15; O -1.01 -0.45 -2.30; In -2.41 0.71 -1.06; O 0.36 -0.99 2.60; O 1.89 -1.92 -0.78; O 0.26 2.76 0.50; In 1.62 -2.06 1.30; O -0.41 -2.89 0.64; In -1.84 -1.72 1.61; In -0.21 -2.70 -1.56; O 1.09 1.61 -2.60", "imaginary_wavenumber_cm⁻¹": 1352}, "end": {"hydrogen_is": "a hydroxyl", "hydrogen": [{"nearest_O_Å": 0.986, "next_O_Å": 1.95, "between_those_O_Å": 2.72, "nearest_O's_metals": "In at 2.16 Å (5 O), In at 2.16 Å (6 O), In at 2.37 Å (5 O)", "Bader_charge_e": 0.58}], "trapped_electrons": {"of_the_highest_filled_level": "In with 4 O has 13% (and gains 0.49 e), In with 5 O has 13% (and gains 0.42 e)", "closest_of_those_metals": "In–In at 3.14 Å, against 3.72 in the perfect film"}}, "end_over_the_start_eV": {"r²SCAN": -0.01, "HSE06": -0.14, "DD-PBE0": -0.12, "HISS": 0.08}, "barrier_eV": {"r²SCAN": 1.15, "HSE06": 1.14, "DD-PBE0": 1.14, "HISS": 1.36, "HSE06, relaxed": 1.14}, "barrier's_range_across_methods": {"eV": 0.23, "percent_of_their_mean": 19}, "zero-point_change_eV": -0.09, "rates": {"100 °C": {"prefactor_THz": 3700.0, "log10_of_the_rate_per_second": {"r²SCAN": 0.1, "HSE06": 0.2, "DD-PBE0": 0.1, "HISS": -2.8, "HSE06, relaxed": 0.1}, "range_in_decades": 3.1, "H's_rate_over_D's": 5.7}, "250 °C": {"prefactor_THz": 880.0, "log10_of_the_rate_per_second": {"r²SCAN": 3.9, "HSE06": 4.0, "DD-PBE0": 3.9, "HISS": 1.8, "HSE06, relaxed": 3.9}, "range_in_decades": 2.2, "H's_rate_over_D's": 2.5}, "400 °C": {"prefactor_THz": 530.0, "log10_of_the_rate_per_second": {"r²SCAN": 6.2, "HSE06": 6.2, "DD-PBE0": 6.2, "HISS": 4.5, "HSE06, relaxed": 6.2}, "range_in_decades": 1.7, "H's_rate_over_D's": 2.0}}, "notes": ["At the end, in r²SCAN, the highest filled level lies over the conduction edge or within 0.3 eV of it, so in a larger cell the band may take its electrons.", "At the end, relaxing in HSE06 led to another structure, with a move of 0.6 Å, so that has no value."]}, {"hop": "from H on metal to a hydroxyl", "saddles_on_the_way": 5, "H_moves_Å": [3.15], "film's_change": {"furthest_move": "O by 2.14 Å", "move_over_0.5_Å": "8 O and 1 In", "bonds_broken": "7 In–O", "bonds_made": "4 In–O"}, "saddle": {"its_unstable_mode_moves_most": "H", "hydrogen": [{"nearest_O_Å": 1.619, "its_metals": "In at 2.10 Å (4 O), In at 2.15 Å (4 O)", "Bader_charge_e": -0.19}], "atoms_within_3.5_Å_of_the_moving_H_xyz": "H 0.00 0.00 0.00; O -1.09 0.65 -1.00; In -0.12 -0.46 2.04; In 1.72 -1.04 -0.76; In -0.40 2.60 -0.66; O -2.03 -1.19 1.36; O 1.00 -0.38 -2.55; In 2.01 1.56 1.19; O -0.02 2.43 1.44; In -2.71 -0.76 -0.53; O -1.43 -1.91 -1.83; O 3.22 -0.04 0.29; O 1.86 2.63 -0.73; In -1.03 -0.22 -3.15; O 1.51 -3.06 -0.28; O 1.56 0.59 3.00", "imaginary_wavenumber_cm⁻¹": 1118}, "end": {"hydrogen_is": "a hydroxyl", "hydrogen": [{"nearest_O_Å": 0.969, "next_O_Å": 2.21, "between_those_O_Å": 2.8, "nearest_O's_metals": "In at 2.18 Å (5 O), In at 2.40 Å (6 O), In at 2.41 Å (5 O)", "Bader_charge_e": 0.53}], "trapped_electrons": {"of_the_highest_filled_level": "In with 4 O has 15% (and gains 0.55 e), In with 4 O has 11% (and gains 0.47 e)", "closest_of_those_metals": "In–In at 3.18 Å, against 3.72 in the perfect film"}}, "end_over_the_start_eV": {"r²SCAN": -0.29, "HSE06": -0.42, "DD-PBE0": -0.42, "HISS": -0.37, "HSE06, relaxed": -0.44}, "barrier_eV": {"r²SCAN": 1.22, "HSE06": 1.21, "DD-PBE0": 1.22, "HISS": 1.3, "HSE06, relaxed": 1.21}, "barrier's_range_across_methods": {"eV": 0.09, "percent_of_their_mean": 7}, "zero-point_change_eV": -0.09, "rates": {"100 °C": {"prefactor_THz": 1500.0, "log10_of_the_rate_per_second": {"r²SCAN": -1.3, "HSE06": -1.2, "DD-PBE0": -1.3, "HISS": -2.4, "HSE06, relaxed": -1.2}, "range_in_decades": 1.2, "H's_rate_over_D's": 3.8}, "250 °C": {"prefactor_THz": 560.0, "log10_of_the_rate_per_second": {"r²SCAN": 3.0, "HSE06": 3.1, "DD-PBE0": 3.0, "HISS": 2.2, "HSE06, relaxed": 3.1}, "range_in_decades": 0.8, "H's_rate_over_D's": 2.3}, "400 °C": {"prefactor_THz": 380.0, "log10_of_the_rate_per_second": {"r²SCAN": 5.5, "HSE06": 5.5, "DD-PBE0": 5.5, "HISS": 4.8, "HSE06, relaxed": 5.5}, "range_in_decades": 0.7, "H's_rate_over_D's": 1.9}}}, {"hop": "from H on metal to a hydroxyl", "saddles_on_the_way": 4, "H_moves_Å": [2.04], "film's_change": {"furthest_move": "O by 1.35 Å", "move_over_0.5_Å": "7 O", "bonds_broken": "4 In–O and 1 Zn–O", "bonds_made": "2 In–O"}, "saddle": {"its_unstable_mode_moves_most": "H", "hydrogen": [{"nearest_O_Å": 1.475, "its_metals": "In at 1.96 Å (5 O), In at 2.37 Å (5 O), In at 2.41 Å (4 O)", "Bader_charge_e": -0.1}], "atoms_within_3.5_Å_of_the_moving_H_xyz": "H 0.00 0.00 0.00; O 0.14 1.00 1.07; In -1.89 0.30 0.41; O 1.63 0.70 -1.53; In 0.40 2.25 -0.65; In -0.04 -0.35 -2.38; O 1.41 -1.91 0.91; In -0.43 -2.59 0.10; O -1.77 -1.60 1.39; In 2.83 -0.37 0.01; O -1.74 2.19 -0.71; O -0.17 -2.43 -2.00; In 1.14 1.13 3.02", "imaginary_wavenumber_cm⁻¹": 1481}, "end": {"hydrogen_is": "a hydroxyl", "hydrogen": [{"nearest_O_Å": 0.98, "next_O_Å": 2.07, "between_those_O_Å": 3.05, "nearest_O's_metals": "In at 2.24 Å (6 O), In at 2.27 Å (5 O), In at 2.36 Å (5 O)", "Bader_charge_e": 0.58}], "trapped_electrons": {"of_the_highest_filled_level": "In with 4 O has 15% (and gains 0.52 e), In with 5 O has 13% (and gains 0.41 e)", "closest_of_those_metals": "In–In at 3.12 Å, against 3.72 in the perfect film"}}, "end_over_the_start_eV": {"r²SCAN": -0.21, "HSE06": -0.3, "DD-PBE0": -0.29, "HISS": -0.1}, "barrier_eV": {"r²SCAN": 1.67, "HSE06": 1.68, "DD-PBE0": 1.69, "HISS": 1.97, "HSE06, relaxed": 1.69}, "barrier's_range_across_methods": {"eV": 0.3, "percent_of_their_mean": 17}, "zero-point_change_eV": -0.1, "rates": {"100 °C": {"prefactor_THz": 43000.0, "log10_of_the_rate_per_second": {"r²SCAN": -5.9, "HSE06": -6.1, "DD-PBE0": -6.2, "HISS": -10.0, "HSE06, relaxed": -6.2}, "range_in_decades": 4.1, "H's_rate_over_D's": 8.9}, "250 °C": {"prefactor_THz": 6400.0, "log10_of_the_rate_per_second": {"r²SCAN": -0.3, "HSE06": -0.4, "DD-PBE0": -0.5, "HISS": -3.2, "HSE06, relaxed": -0.5}, "range_in_decades": 2.9, "H's_rate_over_D's": 2.7}, "400 °C": {"prefactor_THz": 3700.0, "log10_of_the_rate_per_second": {"r²SCAN": 3.1, "HSE06": 3.0, "DD-PBE0": 2.9, "HISS": 0.8, "HSE06, relaxed": 2.9}, "range_in_decades": 2.3, "H's_rate_over_D's": 2.0}}, "notes": ["At the end, in r²SCAN, the highest filled level lies over the conduction edge or within 0.3 eV of it, so in a larger cell the band may take its electrons.", "At the end, relaxing in HSE06 led to another structure, with a move of 0.6 Å, so that has no value.", "Its prefactor is unusually large, as the modes are much softer at the saddle. The harmonic rate may be too high, or another of its saddles may limit it."]}], "notes": ["It also shifts to and from a neighbouring place, over less than 0.2 eV and with too low a barrier back to count as a hop."]}], "note_on_the_runs": "A run of rough relaxations has up to four, with the time of all and the steps of the longest.", "run_times": ["rough r²SCAN relaxations of a search, in our DFT code, 9 runs (174 atoms): 451 to 4,740 s each on 4 vCPUs (AMD EPYC, Intel Xeon).", "rough r²SCAN bands, with their saddles and descents, in our DFT code, 20 runs (174 atoms): 294 to 7,080 s each on 8 vCPUs (AMD EPYC, Intel Xeon).", "rough r²SCAN bands, with their saddles and descents, in our DFT code, 4 runs (174 atoms): 166 to 2,091 s each on 4 vCPUs (AMD EPYC, Intel Xeon).", "r²SCAN saddle search and single point, in our DFT code, 4 runs (174 atoms): 297 to 868 s each on 8 vCPUs (AMD EPYC, Intel Xeon).", "single points in HSE06, DD-PBE0, HISS, with the search for lower states, in our DFT code, 6 runs (174 atoms): 43 to 127 s each on one H100.", "HSE06 saddle search and single point, in our DFT code, 3 runs (174 atoms): 34 to 40 s each on one H100.", "r²SCAN relaxation and single point, in our DFT code, 3 runs (174 atoms): 442 to 822 s each on 8 vCPUs (AMD EPYC, Intel Xeon).", "HSE06 relaxation and single point, in our DFT code, 3 runs (174 atoms): 25 to 28 s each on one H100.", "the whole cell's rough r²SCAN force constants, by finite differences, in our DFT code, 4 runs (174 atoms): 212 to 229 s each on one H100."]}